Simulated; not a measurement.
{"formula": "MnTaTe5", "space_group": "Cmcm", "property": "altermagnetism and spin splitting", "method": {"name": "r²SCAN+rVV10", "program": "dft", "known_error": "Its classing of a given order agreed with a second analysis for all 137 antiferromagnets in our tests, so it is as sure as the calculated order and structure."}, "notes": ["The values leave out spin–orbit coupling.", "The remaining notes are on the crystal's structure and ground state.", "A non-collinear magnetic order, of which none was calculated, may be lower.", "r²SCAN+rVV10 can give a metal moments that are too large, or that the real one lacks, and can choose the wrong order."], "values": {"is_altermagnet": false, "largest_spin_moment_within_a_sphere_μB": 3.57, "best_other_order_less_best_altermagnet_meV_per_magnetic_atom": -5.9}, "structure": {"cell": {"a": 3.706, "b": 13.673, "c": 15.487}, "sites": [["Mn", "4a", 0, 0, 0], ["Ta", "4c", 0, 0.4881, 0.25], ["Te", "4c", 0, 0.8325, 0.25], ["Te", "8f", 0, 0.1, 0.148], ["Te", "8f", 0, 0.3863, 0.0786]], "relaxed_in": "r²SCAN+rVV10", "starting_structure": "a guess, made by putting other elements into another crystal's structure, and relaxing or resizing it with learned potentials"}, "ground_state": {"method": "r²SCAN+rVV10", "program": "dft", "energy_above_hull_meV_per_atom": 22, "magnetic_order": "antiferromagnetic"}, "notes_on_the_results": {"notes": ["In the calculated order, spins are parallel out to 3.71 Å, and opposed in all of the Mn–Mn pairs at 7.08 Å and in none at 7.41 Å. The real crystal's pattern can be another.", "It isn't an altermagnet, since a translation takes one spin's atoms to the other's, which makes the two spins' bands the same at every k-point. Of the orders that were searched, the best altermagnet lies 5.9 meV per Mn higher. That compares the best order of each sort on the structure and k-points of the search's rougher runs, and so leaves out what each gains by relaxing."]}}